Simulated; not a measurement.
{"formula": "CaLaCu2", "space_group": "P2_1/m", "property": "plasma frequency and Fermi velocity", "method": {"name": "r²SCAN", "program": "The DFT code and BoltzTraP2 26.3.1", "known_error": "In our tests on 28 metals, its plasma frequencies missed the measured ones by 13% in the median and were mostly too high, most of all in the magnets Fe and FeSn, at 1.7 and 2.6 times the measured."}, "notes": ["BoltzTraP2 interpolated the bands from 784 irreducible k-points. The sums over the Fermi surface are at 300 K, without spin–orbit coupling. The plasma frequency is Drude's, unscreened. All electrons are taken to have one mean free path λ, which isn't calculated. Correlations that make electrons heavier are left out."], "caution": "The crystal's structure or ground state is in some doubt; see the notes after the results.", "values": {"plasma_frequency_eV": 2.88, "rms_fermi_velocity_1e5_m_per_s": 3.51, "resistivity_times_mean_free_path_1e-16_ohm_m2": 22.3, "lowest_plasma_frequency_eV": 1.99, "highest_plasma_frequency_eV": 3.76, "resistivity_times_mean_free_path_along_best_axis_1e-16_ohm_m2": 13.6, "resistivity_times_mean_free_path_along_worst_axis_1e-16_ohm_m2": 42.7}, "structure": {"cell": {"a": 5.859, "b": 4.364, "c": 7.666, "beta": 93.96}, "sites": [["Ca", "2e", 0.1314, 0.25, 0.1803], ["La", "2e", 0.3612, 0.25, 0.6843], ["Cu", "2e", 0.6022, 0.25, 0.034], ["Cu", "2e", 0.8891, 0.25, 0.5251]], "relaxed_in": "r²SCAN", "starting_structure": "a guess, made by putting other elements into another crystal's structure, and relaxing or resizing it with learned potentials"}, "ground_state": {"method": "r²SCAN", "program": "dft", "energy_above_hull_meV_per_atom": 4, "magnetic_order": "none"}, "notes_on_the_results": {"notes": ["The plasma frequency is 3.76 eV along b, 2.60 at 3° from [10−1] and 1.99 at 12° from [101], with a root mean square of 2.88. On their own k-mesh, these sums have 0.63 states per eV and atom at the Fermi level.", "The resistivity times λ is 13.6 × 10⁻¹⁶ Ω m² along b, 26.8 at 2° from [10−1] and 42.7 at 17° from [101], with a harmonic mean of 22.3.", "The remaining notes are on the crystal's structure and ground state.", "Learned potentials relaxed some other structures of this formula and put them higher, and DFT didn't calculate them, so one may still be lower."]}, "run_times": {"this_property": ["r²SCAN single point with band energies, 5 runs (8 atoms, 240 k-points): from 11 s (bands at 110 k-points) to 27 s (bands at 784 k-points) on 16 vCPUs (AMD EPYC), summing to 92 s.", "BoltzTraP2, band interpolation and Boltzmann transport, 3 runs (8 atoms, 6 bands): from 2 s (110 irreducible k-points) to 3 s (784 irreducible k-points) on 4 vCPUs (AMD EPYC), summing to 7 s.", "Together these used 25 vCPU-minutes."]}}